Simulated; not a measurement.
{"property": "energy of slip along a plane", "host": "Pd", "host_structure": "fcc", "slip": "slip by 1/2[1 1 0] on (0 0 1)", "series": ["The slip by 1/2[1 1 0] on (0 0 1) in fcc crystals", "Slip in fcc Pd"], "definition": "It's the generalised stacking-fault energy: the excess over the perfect crystal, for each unit of area, as the crystal above a plane slips on that below. Its highest value is the unstable fault energy, and isn't a dislocation's Peierls barrier. On the straight path the atoms and the cell relax only along the normal. Its second half mirrors its first. No atom relaxes along the vector, and the plane keeps its smallest cell, so a lower route may exist.", "method": "r²SCAN, with plane waves and PAW, in a leaning periodic cell of 11 atoms with no vacuum, and one slip plane in its 22 Å. The learned potential PET-MAD mapped 121 shifts, up to 1.0 Å to either side of the straight path. It found no route over 4% lower, and r²SCAN's top fell by under 2% when it was shaken and freed sideways. The plane waves faded out smoothly about a cutoff of 390 eV, with Gaussian smearing of 0.2 eV, and energies are taken to zero width. It was relaxed on 17×17×2 (generalised) k-points, and its energy is on 31×31×4 (generalised). r²SCAN gives the perfect crystal a moment of up to 0.39 μB an atom, though it isn't a magnet, so every run was without spin. PBEsol, RPBE and LDA repeated the highest points as single points on r²SCAN's structures, at 360, 360 and 360 eV. The structures were scaled by 0.992 for PBEsol, 1.018 for RPBE and 0.982 for LDA, which brings the pure host to that functional's own volume. There is no spin–orbit coupling, and no vibration or temperature. Neighbours are listed out to 3.37 Å, or to 1.22 times the nearest one's distance if that is more.", "known_errors": "The energy of slip hasn't been checked against measurements. Cells half as long again moved six curves' tops by 0.3% on average. A search on a wider grid, with about four times the points, found no lower unbroken path for any of 20 curves drawn at random.", "geometry_r2SCAN": {"vector_in_the_printed_cells_ang": [0.0, 2.765, 0.0], "its_length_ang": 2.765, "gap_between_the_atomic_planes_ang": 1.955}, "straight_path": {"highest_energy_mJ_per_m2": {"r2SCAN": 687, "PBEsol": 828, "RPBE": 625, "LDA": 866}, "agreement": "The methods agree on the sign. They span 241, or 32% of their mean size.", "its_share_of_the_vector": 0.5, "steepest_slope_r2SCAN_GPa": 8.88, "curve_r2SCAN": {"share_of_the_vector": [0.1, 0.2, 0.3, 0.4, 0.5], "energy_mJ_per_m2": [133, 375, 558, 656, 687], "restoring_stress_GPa": [8.49, 8.4, 5.11, 2.23, 0.0], "expansion_along_the_normal_ang": [0.06, 0.16, 0.26, 0.31, 0.33], "shortest_distance_across_the_plane_ang": ["Pd–Pd 2.68", "Pd–Pd 2.66", "Pd–Pd 2.66", "Pd–Pd 2.66", "Pd–Pd 2.66"]}, "at_the_highest_point_r2SCAN": {"on_the_coarser_mesh_mJ_per_m2": 687, "nearest_inequivalent_atoms": [{"element": "Pd", "height_ang": -5.05, "neighbours_ang": "12 Pd at 2.765", "bader_charge_e": 0.0}, {"element": "Pd", "height_ang": -3.1, "neighbours_ang": "12 Pd at 2.766", "bader_charge_e": 0.0}, {"element": "Pd", "height_ang": -1.14, "neighbours_ang": "2 Pd at 2.659, 8 Pd at 2.767", "bader_charge_e": 0.0}], "cell_ang": [[2.765, 0.0, 0.0], [0.0, 2.765, 0.0], [-1.382, 0.0, 21.836]], "atoms_ang": ["Pd 1.382 1.382 0.895", "Pd 0.000 0.000 2.849", "Pd 1.382 1.382 4.805", "Pd 0.000 0.000 6.761", "Pd 1.382 1.382 8.722", "Pd 0.000 1.382 10.993", "Pd 1.382 0.000 12.955", "Pd 0.000 1.382 14.911", "Pd 1.382 0.000 16.866", "Pd 0.000 1.382 18.820", "Pd 1.382 0.000 20.776"]}}, "perfect_crystal_r2SCAN": {"space_group": "Fm-3m (225)", "unstrained_cell_to_which_the_indices_refer": {"a_ang": 3.91, "b_ang": 3.91, "c_ang": 3.91, "alpha": 90.0, "beta": 90.0, "gamma": 90.0}, "bulk_modulus_at_fixed_shape_and_sites_GPa": 184, "atoms": [{"element": "Pd", "neighbours_ang": "12 Pd at 2.765", "bader_charge_e": 0.0}]}, "run_times": ["r²SCAN relaxation of the perfect crystal, in the DFT code (1 atoms): 13 s on 8 vCPUs (AMD EPYC).", "a search of paths of slip on the learned potential PET-MAD (7 atoms): 19 s on 16 vCPUs (AMD EPYC).", "r²SCAN single points of the perfect crystal, in the DFT code (11 atoms): 307 s on 8 vCPUs (Intel Xeon).", "r²SCAN relaxations and single points along a slip, in the DFT code, 2 runs (11 atoms): 236 to 518 s each on 16 vCPUs (Intel Xeon, Intel Xeon 6975P-C).", "PBEsol search for the perfect crystal's volume, in the DFT code (1 atoms): 3 s on 8 vCPUs (AMD EPYC).", "PBEsol single points on r²SCAN's structures, in the DFT code (11 atoms): 40 s on 16 vCPUs (Intel Xeon).", "RPBE search for the perfect crystal's volume, in the DFT code (1 atoms): 6 s on 8 vCPUs (AMD EPYC).", "RPBE single points on r²SCAN's structures, in the DFT code (11 atoms): 23 s on 16 vCPUs (AMD EPYC).", "LDA search for the perfect crystal's volume, in the DFT code (1 atoms): 5 s on 8 vCPUs (AMD EPYC).", "LDA single points on r²SCAN's structures, in the DFT code (11 atoms): 40 s on 16 vCPUs (Intel Xeon)."]}